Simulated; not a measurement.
{"series": "Defects on a site of O in hexagonal La2O3, at the charge -1", "what_changes": "the guest", "about": "These values are gathered from the members' own records, and the series may have further members that aren't given here. A pair of members is compared in the methods that have both. The methods disagree on it if two put it in opposite orders, each by more than any stated margin, and it's otherwise too close to tell if one is within that margin. Signs are counted likewise. A percentage is null where the mean size is within the margin. Agreement between methods doesn't show that they're right.", "quantities": [{"quantity": "the relaxation volume with the Fermi level tied to the valence band's edge, in Å³", "methods_and_checks": ["Plane-wave PAW DFT, from supercells' stresses, with each method on its own lattice. Against measurements, and as a share of their mean size, HSE06 missed the volumes of 12 dopants in Si, Ge, GaAs and diamond by 20% on average, the pressure shifts of 16 levels in Si, Ge, GaAs and InP by 19%, and the traceless dipoles of 6 defects in Si and diamond by 26%, with every clear sign right. Most of those levels' shifts are largely the band's own. No other host was checked, and so no oxide or nitride."], "members": [{"member": "C on a site of O", "HSE06": 8.9, "DD-r²SCAN": 9.2, "r²SCAN": 8.6}, {"member": "F on a site of O", "HSE06": 8.0, "DD-r²SCAN": 6.4, "r²SCAN": 5.5}, {"member": "N on a site of O", "HSE06": 3.3, "DD-r²SCAN": 3.0}]}]}